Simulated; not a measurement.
{"material": "P2₁3 OsSi(100) on Fddd RuAl₂(111)", "family": "junctions of semiconductors and insulators", "design": {"substrate": "RuAl2", "film": "OsSi", "fit": 1}, "method": "One abrupt interface between two stoichiometric slabs in vacuum, at 0 K, with the film strained to the substrate. Indices are on the axes of each space group's standard setting. Each crystal was relaxed beforehand in r²SCAN+rVV10 in VASP. The learned potential PET-MAD ranked its faces and endings, and with D3 chose the arrangement, and but for magnetic metals and some other magnets set the film's thinning and inner displacements and each slab's far face, which DFT holds as they are. r²SCAN+rVV10 in our DFT code (PAW, 480 eV, dipole correction) relaxed up to 6 Å on each side of the interface, and the same atoms of each slab alone, for up to three pairs of endings. The values are those of the pair with the highest work of separation less the cost of its two cuts, which is the potential's less what the bare slabs gain in DFT. Band edges are those of the unstrained bulk crystals in HSE06, plus any spin–orbit shift from r²SCAN in VASP, lined up by the atoms' potentials in each slab's middle, and followed to the interface along any field there.", "check_against_measurements": {"summary": "The valence offsets were compared with published measurements on 103 pairs, whatever face was measured, and the conduction offsets on 40, many of them derived from measured gaps. They were 0.91 and 0.93 eV off (root mean square). Half of the valence offsets were within 0.38 eV, but 19 missed by over 1 eV, and the worst by 3.9 eV. Sorted afterwards, those with a face that is said to be made neutral by a partly filled plane, or with a warning of a field, did no better than predicting no change, and those with a gap of over 6 eV were about 1.2 eV off. The work and the dipole are unchecked. About a fifth of the library was added after this comparison: most of its magnets, ordered alloys and semimetals, every crystal of over 24 atoms, and those with Pr, Nd or a noble gas.", "properties": {"valence offset": {"bar": "missed, with a mean error in a change of 0.92 eV, against a bar of 0.35 and 1.76 for predicting no change", "least_change_taken_as_resolved": "0.95 eV"}, "conduction offset": {"bar": "missed, with a mean error in a change of 0.70 eV, against a bar of 0.35 and 1.42 for predicting no change", "least_change_taken_as_resolved": "0.95 eV"}}}, "warnings": ["Nothing tests how far the two crystals would react in time, or whether this interface could be grown. Other faces, endings or oxygen contents can give very different values."], "caution": "Some of these results are doubtful; see the notes after them.", "substrate": {"formula": "RuAl2", "space_group": "Fddd", "lattice_lengths_A": [4.699, 7.963, 8.772], "face": "(111)", "cells_in_the_ending": 1, "outer_planes_before_relaxing": "Al, RuAl at 1.1 Å, RuAl at 2.3 Å", "on_the_relaxed_bare_face": "each element's outermost atom lies at a depth of 0.0 Å for Al and 1.1 Å for Ru", "hse06_gap_eV": 0.59, "r2scan_rvv10_gap_without_spin_orbit_coupling_eV": 0.18, "spin_orbit_coupling_included": true, "bare_ionisation_energy_eV": 4.03, "bare_electron_affinity_eV": 3.43}, "film": {"formula": "OsSi", "space_group": "P2_13", "lattice_lengths_A": [4.744, 4.744, 4.744], "face": "(100)", "cells_in_the_ending": 1, "outer_planes_before_relaxing": "OsSi, OsSi at 1.1 Å, OsSi at 2.5 Å", "on_the_relaxed_bare_face": "each element's outermost atom lies at a depth of 0.0 Å for Si and 0.1 Å for Os", "note": "The lattice lengths are the unstrained crystal's, and the bare levels the strained film's.", "hse06_gap_eV": 0.79, "r2scan_rvv10_gap_without_spin_orbit_coupling_eV": 0.62, "spin_orbit_coupling_included": true, "bare_ionisation_energy_eV": 5.0, "bare_electron_affinity_eV": 4.2}, "fit": "3 cells of OsSi(100) on 3 of RuAl₂(111), with [010] along [1-10], in 67.0 Å² and 228 atoms; the film is strained by +4.0% and −4.6% in the plane and +0.6% along its normal", "values": {"valence_offset_eV": -0.49, "conduction_offset_eV": -0.29, "work_of_separation_J_per_m2": 3.43, "shortest_distance_across_A": 2.39, "interface_dipole_eV": 0.48, "alignment": "staggered (type II), with the lower conduction edge in OsSi and the higher valence edge in RuAl₂"}, "standard_errors": {"valence_offset_eV": 0.2, "conduction_offset_eV": 0.2, "interface_dipole_eV": 0.2}, "definitions": {"valence_offset_eV": "The film's valence edge less the substrate's.", "conduction_offset_eV": "The film's conduction edge less the substrate's.", "work_of_separation_J_per_m2": "The energy to part the interface into two relaxed slabs, with the film still strained.", "shortest_distance_across_A": "The shortest distance between an atom of the substrate and one of the film.", "interface_dipole_eV": "How far joining raises the film's levels against the substrate's, from where a common vacuum level puts them.", "standard_errors": "Rough allowances for tied endings, a field in a slab, charge in r²SCAN's bands or a semimetal's gap on the k-mesh. They aren't statistical, and leave out the method's own error."}, "search": ["the learned potential PET-MAD, with D3's dispersion, relaxed 32 placings, and has a work of separation of 3.89 J/m² for this one", "RuAl₂ ends, before relaxing and in one cell of its face, in Al, RuAl at 1.1 Å, RuAl at 2.3 Å", "OsSi ends, before relaxing and in one cell of its face, in OsSi, OsSi at 1.1 Å, OsSi at 2.5 Å", "OsSi is chiral, and the search may have laid it in either hand"], "other_endings": [], "bonding": "shortest distance across 2.39 Å (Si–Al, the film's atom first); contacts within 1.17 times their covalent radii and 0.7 Å of both atoms' shortest: Si–Al 9.0 per nm² at 2.39–2.70 Å, Si–Ru 3.0 per nm² at 2.45–2.73 Å, Os–Al 20.9 per nm² at 2.47–3.07 Å, Os–Ru 4.5 per nm² at 2.86–3.14 Å", "structure": {"cell_A": [[4.623, 0.0, 0.0], [-1.04, 14.491, 0.0], [0.0, 0.0, 60.48]], "symbols": "Al Al Ru Ru Al Al Al Al Ru Ru Al Al Al Al Ru Ru Al Al Al Al Ru Ru Al Al Al Al Ru Ru Al Al Al Al Ru Ru Al Al Al Al Ru Ru Al Al Al Al Ru Ru Al Al Al Al Ru Ru Al Al Al Al Ru Ru Al Al Al Al Ru Ru Al Al Al Al Ru Ru Al Al Al Al Ru Ru Al Al Al Al Ru Ru Al Al Al Al Ru Ru Al Al Al Al Ru Ru Al Al Al Al Ru Ru Al Al Al Al Ru Ru Al Al Os Si Si Os Os Si Si Os Os Si Si Os Os Si Si Os Os Si Si Os Os Si Si Os Os Si Si Os Os Si Si Os Os Si Si Os Os Si Si Os Os Si Si Os Os Si Si Os Os Si Si Os Os Si Si Os Os Si Si Os Os Si Si Os Os Si Si Os Os Si Si Os Os Si Si Os Os Si Si Os Os Si Si Os Os Si Si Os Os Si Si Os Os Si Si Os Os Si Si Os Os Si Si Os Os Si Si Os Os Si Si Os Os Si Si Os Os Si Si Os", "substrate_atoms": 108, "positions_from_the_learned_potential_A": [[2.68, 2.94, 7.78], [3.99, 0.2, 8.4], [0.34, 2.54, 8.83], [2.68, 4.47, 9.8], [2.66, 1.86, 10.05], [0.33, 3.95, 10.9], [0.37, 1.38, 11.27], [2.67, 3.36, 12.17], [2.62, 0.81, 12.51], [0.31, 2.8, 13.4], [0.25, 0.25, 13.69], [2.57, 2.24, 14.61], [3.79, 4.5, 14.95], [0.29, 1.66, 15.87], [1.43, 3.94, 16.16], [2.54, 1.1, 17.08], [3.68, 3.38, 17.37], [0.18, 0.55, 18.29], [1.4, 2.81, 18.62], [3.71, 4.8, 19.54], [3.66, 2.25, 19.83], [1.35, 4.24, 20.75], [1.29, 1.69, 21.04], [3.61, 3.68, 21.96], [3.64, 1.11, 22.3], [1.33, 3.1, 23.22], [1.27, 0.55, 23.51], [3.56, 2.54, 24.42], [0.07, 4.82, 24.71], [1.16, 1.92, 25.65], [2.39, 4.18, 26.01], [3.48, 1.49, 27.13], [0.05, 3.7, 27.08], [1.2, 0.87, 28.11], [1.91, 3.38, 28.72], [2.17, 14.26, 29.25], [3.88, 7.77, 7.78], [0.57, 5.03, 8.4], [1.53, 7.37, 8.83], [3.87, 9.3, 9.8], [3.85, 6.69, 10.05], [1.53, 8.78, 10.9], [1.56, 6.21, 11.27], [3.87, 8.19, 12.17], [3.82, 5.64, 12.51], [1.5, 7.63, 13.4], [1.45, 5.08, 13.69], [3.76, 7.07, 14.61], [0.36, 9.33, 14.95], [1.48, 6.49, 15.87], [2.62, 8.77, 16.16], [3.74, 5.93, 17.08], [0.25, 8.21, 17.37], [1.37, 5.38, 18.29], [2.6, 7.64, 18.62], [0.29, 9.63, 19.54], [0.23, 7.08, 19.83], [2.54, 9.07, 20.75], [2.49, 6.52, 21.04], [0.18, 8.51, 21.96], [0.21, 5.94, 22.3], [2.52, 7.93, 23.22], [2.47, 5.38, 23.51], [0.16, 7.36, 24.36], [1.29, 9.7, 24.75], [2.4, 6.75, 25.62], [3.63, 9.01, 25.91], [0.1, 6.25, 26.85], [1.3, 8.54, 26.99], [2.31, 5.75, 27.99], [3.71, 8.01, 28.34], [-0.3, 4.85, 29.2], [0.45, 12.6, 7.78], [1.76, 9.86, 8.4], [2.73, 12.2, 8.83], [0.44, 14.13, 9.8], [0.43, 11.52, 10.05], [2.72, 13.61, 10.9], [2.76, 11.04, 11.27], [0.44, 13.02, 12.17], [0.39, 10.47, 12.51], [2.7, 12.46, 13.4], [2.64, 9.91, 13.69], [0.33, 11.9, 14.61], [1.56, 14.16, 14.95], [2.67, 11.32, 15.87], [-0.81, 13.6, 16.16], [0.31, 10.76, 17.08], [1.45, 13.05, 17.37], [2.57, 10.21, 18.29], [-0.83, 12.47, 18.62], [1.48, 14.46, 19.54], [1.43, 11.91, 19.83], [-0.89, 13.9, 20.75], [3.68, 11.35, 21.04], [1.37, 13.34, 21.96], [1.4, 10.77, 22.3], [-0.91, 12.76, 23.22], [3.66, 10.21, 23.51], [1.38, 12.22, 24.39], [3.54, 0.03, 24.8], [3.64, 11.57, 25.64], [0.23, 13.81, 26.03], [1.37, 11.1, 27.06], [2.53, 13.32, 27.12], [3.73, 10.48, 27.97], [-0.03, 12.83, 28.69], [1.66, 9.35, 29.23], [-0.57, 9.41, 52.65], [1.78, 8.59, 52.7], [-0.36, 7.02, 52.14], [1.7, 10.98, 51.8], [0.85, 8.44, 50.46], [3.15, 9.43, 50.42], [0.74, 11.03, 49.62], [3.2, 7.18, 49.36], [-0.49, 9.61, 48.19], [1.77, 8.63, 48.04], [-0.4, 6.99, 47.22], [1.76, 10.84, 46.99], [0.8, 8.44, 45.83], [3.18, 9.42, 45.66], [0.72, 11.06, 44.83], [3.19, 7.2, 44.6], [-0.47, 9.61, 43.44], [1.77, 8.63, 43.27], [-0.4, 6.99, 42.45], [1.76, 10.84, 42.21], [0.8, 8.44, 41.06], [3.18, 9.42, 40.88], [0.72, 11.06, 40.06], [3.19, 7.2, 39.83], [-0.47, 9.61, 38.67], [1.77, 8.63, 38.5], [-0.4, 6.99, 37.68], [1.76, 10.84, 37.44], [0.8, 8.44, 36.29], [3.18, 9.42, 36.11], [0.72, 11.07, 35.3], [3.21, 7.18, 35.06], [-0.49, 9.62, 33.92], [1.78, 8.68, 33.8], [-0.39, 6.94, 32.88], [1.72, 10.93, 32.73], [0.87, 8.57, 31.59], [3.21, 9.43, 31.41], [0.41, 10.99, 30.57], [3.37, 6.98, 30.53], [-0.23, 4.58, 52.65], [2.12, 3.76, 52.7], [-0.01, 2.19, 52.14], [2.04, 6.15, 51.8], [1.19, 3.61, 50.46], [3.5, 4.6, 50.42], [1.08, 6.2, 49.62], [3.55, 2.35, 49.36], [-0.14, 4.78, 48.19], [2.11, 3.8, 48.04], [-0.05, 2.16, 47.22], [2.11, 6.01, 46.99], [1.15, 3.61, 45.83], [3.53, 4.59, 45.66], [1.07, 6.23, 44.83], [3.54, 2.37, 44.6], [-0.12, 4.78, 43.44], [2.11, 3.8, 43.27], [-0.05, 2.16, 42.45], [2.11, 6.01, 42.21], [1.15, 3.61, 41.06], [3.53, 4.59, 40.88], [1.07, 6.23, 40.06], [3.54, 2.37, 39.83], [-0.12, 4.78, 38.67], [2.11, 3.8, 38.5], [-0.05, 2.16, 37.68], [2.11, 6.01, 37.44], [1.15, 3.61, 36.29], [3.53, 4.59, 36.11], [1.06, 6.23, 35.28], [3.55, 2.34, 35.08], [-0.16, 4.7, 33.91], [2.09, 3.74, 33.73], [-0.02, 2.17, 32.92], [2.01, 6.01, 32.8], [1.11, 3.61, 31.42], [3.45, 4.55, 31.51], [1.13, 6.29, 30.51], [3.63, 2.1, 30.04], [-0.92, 14.24, 52.65], [1.43, 13.42, 52.7], [-0.71, 11.85, 52.14], [2.39, 1.32, 51.8], [0.5, 13.27, 50.46], [2.8, 14.26, 50.42], [1.43, 1.37, 49.62], [2.85, 12.01, 49.36], [-0.84, 14.44, 48.19], [1.42, 13.46, 48.04], [-0.74, 11.82, 47.22], [2.46, 1.18, 46.99], [0.45, 13.27, 45.83], [2.84, 14.25, 45.66], [1.42, 1.4, 44.83], [2.84, 12.03, 44.6], [-0.82, 14.44, 43.44], [1.42, 13.46, 43.27], [-0.74, 11.82, 42.45], [2.46, 1.18, 42.21], [0.45, 13.27, 41.06], [2.84, 14.25, 40.88], [1.42, 1.4, 40.06], [2.84, 12.03, 39.83], [-0.82, 14.44, 38.67], [1.42, 13.46, 38.5], [-0.74, 11.82, 37.68], [2.46, 1.18, 37.44], [0.45, 13.27, 36.29], [2.84, 14.25, 36.11], [1.41, 1.4, 35.31], [2.86, 12.04, 35.08], [-0.8, 14.41, 33.9], [1.43, 13.46, 33.75], [-0.73, 11.84, 32.92], [2.47, 1.23, 32.66], [0.49, 13.34, 31.48], [2.9, 14.17, 31.56], [1.31, 1.26, 30.52], [2.74, 11.87, 30.28]], "relaxed_positions_A": [[2.68, 2.94, 7.78], [3.99, 0.2, 8.4], [0.34, 2.54, 8.83], [2.68, 4.47, 9.8], [2.66, 1.86, 10.05], [0.33, 3.95, 10.9], [0.37, 1.38, 11.27], [2.67, 3.36, 12.17], [2.62, 0.81, 12.51], [0.31, 2.8, 13.4], [0.25, 0.25, 13.69], [2.57, 2.24, 14.61], [3.79, 4.5, 14.95], [0.29, 1.66, 15.87], [1.43, 3.94, 16.16], [2.54, 1.1, 17.08], [3.68, 3.38, 17.37], [0.18, 0.55, 18.29], [1.4, 2.81, 18.62], [3.71, 4.8, 19.54], [3.66, 2.25, 19.83], [1.35, 4.24, 20.75], [1.29, 1.69, 21.04], [3.61, 3.68, 21.96], [3.64, 1.11, 22.3], [1.33, 3.1, 23.22], [1.27, 0.55, 23.51], [3.56, 2.54, 24.44], [0.07, 4.82, 24.72], [1.16, 1.95, 25.62], [2.4, 4.21, 26.04], [3.48, 1.49, 27.07], [0.06, 3.69, 27.15], [1.2, 0.91, 28.11], [1.96, 3.38, 28.74], [2.15, 14.27, 29.22], [3.88, 7.77, 7.78], [0.57, 5.03, 8.4], [1.53, 7.37, 8.83], [3.87, 9.3, 9.8], [3.85, 6.69, 10.05], [1.53, 8.78, 10.9], [1.56, 6.21, 11.27], [3.87, 8.19, 12.17], [3.82, 5.64, 12.51], [1.5, 7.63, 13.4], [1.45, 5.08, 13.69], [3.76, 7.07, 14.61], [0.36, 9.33, 14.95], [1.48, 6.49, 15.87], [2.62, 8.77, 16.16], [3.74, 5.93, 17.08], [0.25, 8.21, 17.37], [1.37, 5.38, 18.29], [2.6, 7.64, 18.62], [0.29, 9.63, 19.54], [0.23, 7.08, 19.83], [2.54, 9.07, 20.75], [2.49, 6.52, 21.04], [0.18, 8.51, 21.96], [0.21, 5.94, 22.3], [2.52, 7.93, 23.22], [2.47, 5.38, 23.51], [0.16, 7.36, 24.39], [1.3, 9.69, 24.73], [2.4, 6.78, 25.62], [3.64, 9.03, 25.91], [0.12, 6.26, 26.86], [1.31, 8.55, 27.03], [2.3, 5.76, 28.09], [3.73, 8.07, 28.37], [-0.24, 4.91, 29.21], [0.45, 12.6, 7.78], [1.76, 9.86, 8.4], [2.73, 12.2, 8.83], [0.44, 14.13, 9.8], [0.43, 11.52, 10.05], [2.72, 13.61, 10.9], [2.76, 11.04, 11.27], [0.44, 13.02, 12.17], [0.39, 10.47, 12.51], [2.7, 12.46, 13.4], [2.64, 9.91, 13.69], [0.33, 11.9, 14.61], [1.56, 14.16, 14.95], [2.67, 11.32, 15.87], [-0.81, 13.6, 16.16], [0.31, 10.76, 17.08], [1.45, 13.05, 17.37], [2.57, 10.21, 18.29], [-0.83, 12.47, 18.62], [1.48, 14.46, 19.54], [1.43, 11.91, 19.83], [-0.89, 13.9, 20.75], [3.68, 11.35, 21.04], [1.37, 13.34, 21.96], [1.4, 10.77, 22.3], [-0.91, 12.76, 23.22], [3.66, 10.21, 23.51], [1.37, 12.22, 24.41], [3.55, 0.03, 24.77], [3.64, 11.59, 25.62], [0.23, 13.84, 26.01], [1.36, 11.12, 26.99], [2.53, 13.35, 27.1], [3.73, 10.55, 27.97], [-0.04, 12.85, 28.64], [1.66, 9.5, 29.21], [-0.53, 9.43, 52.71], [1.82, 8.61, 52.76], [-0.32, 7.05, 52.19], [1.74, 11.0, 51.85], [0.89, 8.47, 50.52], [3.19, 9.45, 50.48], [0.78, 11.05, 49.68], [3.24, 7.21, 49.42], [-0.45, 9.64, 48.25], [1.81, 8.66, 48.1], [-0.35, 7.01, 47.28], [1.81, 10.87, 47.04], [0.84, 8.46, 45.89], [3.23, 9.44, 45.71], [0.77, 11.08, 44.89], [3.23, 7.22, 44.66], [-0.43, 9.63, 43.5], [1.81, 8.66, 43.33], [-0.35, 7.01, 42.51], [1.81, 10.87, 42.27], [0.84, 8.46, 41.12], [3.23, 9.44, 40.94], [0.77, 11.08, 40.12], [3.23, 7.22, 39.89], [-0.43, 9.63, 38.73], [1.81, 8.66, 38.56], [-0.35, 7.01, 37.74], [1.81, 10.87, 37.5], [0.84, 8.46, 36.35], [3.23, 9.44, 36.17], [0.76, 11.1, 35.34], [3.23, 7.21, 35.09], [-0.47, 9.65, 33.98], [1.79, 8.69, 33.81], [-0.34, 6.96, 32.89], [1.76, 10.97, 32.8], [0.87, 8.62, 31.6], [3.22, 9.49, 31.38], [0.46, 11.05, 30.65], [3.39, 7.01, 30.58], [-0.18, 4.6, 52.71], [2.17, 3.78, 52.76], [0.03, 2.21, 52.19], [2.09, 6.17, 51.85], [1.24, 3.64, 50.52], [3.54, 4.62, 50.48], [1.13, 6.22, 49.68], [3.59, 2.38, 49.42], [-0.1, 4.81, 48.25], [2.16, 3.82, 48.1], [-0.01, 2.18, 47.28], [2.15, 6.04, 47.04], [1.19, 3.63, 45.89], [3.57, 4.61, 45.71], [1.11, 6.25, 44.89], [3.58, 2.39, 44.66], [-0.08, 4.8, 43.5], [2.16, 3.82, 43.33], [-0.01, 2.18, 42.51], [2.15, 6.04, 42.27], [1.19, 3.63, 41.12], [3.57, 4.61, 40.94], [1.11, 6.25, 40.12], [3.58, 2.39, 39.89], [-0.08, 4.8, 38.73], [2.16, 3.82, 38.56], [-0.01, 2.18, 37.74], [2.15, 6.04, 37.5], [1.19, 3.63, 36.35], [3.57, 4.61, 36.17], [1.09, 6.25, 35.32], [3.57, 2.38, 35.12], [-0.14, 4.75, 33.95], [2.11, 3.77, 33.74], [0.03, 2.2, 32.95], [2.04, 6.05, 32.81], [1.15, 3.63, 31.46], [3.51, 4.6, 31.52], [1.13, 6.42, 30.46], [3.67, 2.07, 30.08], [-0.88, 14.26, 52.71], [1.47, 13.44, 52.76], [-0.66, 11.88, 52.19], [2.43, 1.34, 51.85], [0.54, 13.3, 50.52], [2.85, 14.28, 50.48], [1.47, 1.39, 49.68], [2.9, 12.04, 49.42], [-0.79, 14.47, 48.25], [1.46, 13.49, 48.1], [-0.7, 11.84, 47.28], [2.5, 1.21, 47.04], [0.5, 13.29, 45.89], [2.88, 14.27, 45.71], [1.46, 1.42, 44.89], [2.89, 12.05, 44.66], [-0.77, 14.46, 43.5], [1.46, 13.49, 43.33], [-0.7, 11.84, 42.51], [2.5, 1.21, 42.27], [0.5, 13.29, 41.12], [2.88, 14.27, 40.94], [1.46, 1.42, 40.12], [2.89, 12.05, 39.89], [-0.77, 14.46, 38.73], [1.46, 13.49, 38.56], [-0.7, 11.84, 37.74], [2.5, 1.21, 37.5], [0.5, 13.29, 36.35], [2.88, 14.27, 36.17], [1.45, 1.43, 35.35], [2.89, 12.07, 35.14], [-0.79, 14.46, 33.96], [1.45, 13.48, 33.78], [-0.7, 11.87, 32.96], [2.5, 1.27, 32.71], [0.51, 13.37, 31.55], [2.92, 14.26, 31.52], [1.34, 1.25, 30.53], [2.77, 11.88, 30.32]], "largest_force_eV_per_A": 0.056}, "notes_on_the_results": {"warnings": ["Alone, the slab of RuAl₂ has states deep in its gap, as a face that isn't fully reconstructed does. Its bare levels, the dipole and the work may therefore be far from a real surface's, and so may the line-up where the crystals hardly bond.", "Alone, the slab of OsSi has states deep in its gap, as a face that isn't fully reconstructed does. Its bare levels, the dipole and the work may therefore be far from a real surface's, and so may the line-up where the crystals hardly bond.", "In r²SCAN's narrower gaps the two crystals' bands overlap, so charge that passes between them may make the offsets too small."]}, "run_times": ["structure search with the learned potential PET-MAD and D3 (228 atoms): 404 s on 16 vCPUs (AMD EPYC).", "r²SCAN+rVV10 potentials and edges of a bulk crystal in our DFT code, 2 runs (6 to 8 atoms): 5 to 6 s each on 16 vCPUs (AMD EPYC).", "HSE06 band edges of a bulk crystal in our DFT code, 2 runs (6 to 8 atoms): 7 to 12 s each on 16 vCPUs (AMD EPYC, Intel Xeon).", "r²SCAN+rVV10 relaxation of a slab in our DFT code, 3 runs (108 to 228 atoms): 97 to 1,053 s each on 16 vCPUs (AMD EPYC).", "r²SCAN+rVV10 single point of a slab in our DFT code (228 atoms): 332 s on 60 vCPUs (Intel Xeon).", "r²SCAN+rVV10 single point of a slab in our DFT code, 2 runs (108 to 120 atoms): 99 to 126 s each on 16 vCPUs (AMD EPYC, Intel Xeon)."]}